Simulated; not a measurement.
{"series": "Single impacts of Ar at 75 eV on bare Si(100), with buckled dimers (p(2×2)), after adding 13.5 F per nm², along the normal", "what_changes": "the aim", "about": "These values are gathered from the members' own records, and the series may have further members that aren't given here. A pair of members is compared in the methods that have both. The methods disagree on it if two put it in opposite orders, each by more than any stated margin, and it's otherwise too close to tell if one is within that margin. Signs are counted likewise. A percentage is null where the mean size is within the margin. Agreement between methods doesn't show that they're right.", "quantities": [{"quantity": "the share of its energy that the projectile takes away, in %", "methods_and_checks": ["Each value is from one trajectory of a neutral atom into a slab at rest, by Born–Oppenheimer dynamics in VASP in the functional that is named. It hasn't been checked against measurements. The periodic cells are small, which can change what leaves and the damage. Such cells were tested against much larger ones with Ar, on a learned potential. Where either cell lost an atom off its top, both lost as many in about 70%. The counts of broken bonds differed by 28% of their mean. Bonds are judged by distance."], "members": [{"member": "a point 0.1 Å from the highest Si atom", "note": "In r²SCAN: The Ar is reflected, and keeps 1.37 eV (1.8% of its energy). Nothing else leaves within 453 fs. Once relaxed, atoms of the slab that have moved by over 1 Å: 6 Si and 7 F (the deepest began 4.9 Å beneath the host's top), of which 2 took a like atom's place. The furthest move is 3.39 Å. Bonds between its remaining atoms that are broken: 7 Si–Si and 3 Si–F. New ones: 7 Si–Si and 3 Si–F (1.58 to 2.46 Å). Its own record lists a doubt.", "r²SCAN": 1.8, "PBEsol": 1.5, "RPBE": 2.0}, {"member": "a point 0.1 Å from the highest atom, which is F", "note": "In r²SCAN: The Ar is reflected, and keeps 1.77 eV (2.4% of its energy). Knocked out through the back: Si. The impact reaches the slab's back, so the slab wasn't relaxed. Its own record lists a doubt.", "r²SCAN": 2.4}, {"member": "a point 0.1 Å from the middle of the widest gap between the top atoms", "note": "In r²SCAN: The Ar is still trapped at the end, and once relaxed lies 4.1 Å beneath the host's top, 2.86 Å from the nearest Si. Knocked off the top: SiF₂. Once relaxed, atoms of the slab that have moved by over 1 Å: 3 Si and 1 F (the deepest began 4.9 Å beneath the host's top), of which 2 took a like atom's place. The furthest move is 3.24 Å. Bonds between its remaining atoms that are broken: 8 Si–Si. New ones: 6 Si–Si and 1 Si–F (1.60 to 2.37 Å). Its own record lists a doubt.", "r²SCAN": 0.0}, {"member": "point 1 of an evenly scattered sequence", "note": "It's left out, since the projectile would have hit what had already been taken out of the cell. In r²SCAN: Knocked off the top: SiF₂. Knocked out through the back: F. Its own record lists a doubt."}]}, {"quantity": "the projectile's greatest depth beneath the host's highest atom, in Å", "methods_and_checks": ["Each value is from one trajectory of a neutral atom into a slab at rest, by Born–Oppenheimer dynamics in VASP in the functional that is named. It hasn't been checked against measurements."], "members": [{"member": "a point 0.1 Å from the highest Si atom", "note": "Its own record lists a doubt.", "r²SCAN": -0.83, "PBEsol": -0.79, "RPBE": -0.81}, {"member": "a point 0.1 Å from the highest atom, which is F", "note": "Its own record lists a doubt.", "r²SCAN": 0.74}, {"member": "a point 0.1 Å from the middle of the widest gap between the top atoms", "note": "Its own record lists a doubt.", "r²SCAN": 4.75}, {"member": "point 1 of an evenly scattered sequence", "note": "Its own record lists a doubt.", "r²SCAN": 1.61}]}, {"quantity": "the greatest kinetic energy of any of the slab's atoms, in eV", "methods_and_checks": ["Each value is from one trajectory of a neutral atom into a slab at rest, by Born–Oppenheimer dynamics in VASP in the functional that is named. It hasn't been checked against measurements."], "members": [{"member": "a point 0.1 Å from the highest Si atom", "note": "Its own record lists a doubt.", "r²SCAN": 44.13, "PBEsol": 44.55, "RPBE": 43.71}, {"member": "a point 0.1 Å from the highest atom, which is F", "note": "Its own record lists a doubt.", "r²SCAN": 59.06}, {"member": "a point 0.1 Å from the middle of the widest gap between the top atoms", "note": "Its own record lists a doubt.", "r²SCAN": 46.25}, {"member": "point 1 of an evenly scattered sequence", "note": "Its own record lists a doubt.", "r²SCAN": 27.34}]}, {"quantity": "the potential energy at the step with the greatest force on the projectile, in eV", "methods_and_checks": ["Single points in VASP on structures from one r²SCAN trajectory for each member, counted from the slab at rest and the projectile far away. All the methods share those structures, and what an impact leaves is partly chance, so their agreement doesn't make a jump between members a trend. No such energy has been checked against a measurement."], "members": [{"member": "a point 0.1 Å from the highest Si atom", "note": "Its own record lists a doubt.", "r²SCAN": 36.94, "r²SCAN+rVV10": 36.8, "PBEsol": 35.79, "RPBE": 37.44}, {"member": "a point 0.1 Å from the highest atom, which is F", "note": "Its own record lists a doubt.", "r²SCAN": 27.71, "r²SCAN+rVV10": 27.57, "PBEsol": 26.65, "RPBE": 27.97}, {"member": "a point 0.1 Å from the middle of the widest gap between the top atoms", "note": "Its own record lists a doubt.", "r²SCAN": 33.19, "r²SCAN+rVV10": 33.0, "PBEsol": 31.95, "RPBE": 33.73, "HSE06": 33.39}, {"member": "point 1 of an evenly scattered sequence", "note": "Its own record lists a doubt.", "r²SCAN": 21.59, "r²SCAN+rVV10": 21.44, "PBEsol": 20.73, "RPBE": 21.92}], "agreement": {"margin": 0.2, "all methods": {"on_each_member's_sign": {"agree": 4, "disagree": 0}, "on_each_pair's_order": {"agree": 6, "disagree": 0}}, "r²SCAN+rVV10 against r²SCAN": {"on_each_member's_sign": {"agree": 4, "disagree": 0}, "on_each_pair's_order": {"agree": 6, "disagree": 0}, "mean_difference": -0.155, "mean_absolute_difference_as_percent_of_the_mean_size": 0.5, "mean_absolute_difference_in_changes_between_members_as_percent_of_their_mean_size": 0.3}, "PBEsol against r²SCAN": {"on_each_member's_sign": {"agree": 4, "disagree": 0}, "on_each_pair's_order": {"agree": 6, "disagree": 0}, "mean_difference": -1.08, "mean_absolute_difference_as_percent_of_the_mean_size": 3.6, "mean_absolute_difference_in_changes_between_members_as_percent_of_their_mean_size": 2.4}, "RPBE against r²SCAN": {"on_each_member's_sign": {"agree": 4, "disagree": 0}, "on_each_pair's_order": {"agree": 6, "disagree": 0}, "mean_difference": 0.407, "mean_absolute_difference_as_percent_of_the_mean_size": 1.4, "mean_absolute_difference_in_changes_between_members_as_percent_of_their_mean_size": 2.0}}}, {"quantity": "the lasting energy of the relaxed slab and of all that left it, in eV", "methods_and_checks": ["Single points in VASP on structures from one r²SCAN trajectory for each member, counted from the slab at rest and the projectile far away. All the methods share those structures, and what an impact leaves is partly chance, so their agreement doesn't make a jump between members a trend. No such energy has been checked against a measurement. The periodic cells are small, which can change what leaves and the damage. Such cells were tested against much larger ones with Ar, on a learned potential. Where either cell lost an atom off its top, both lost as many in about 70%. The counts of broken bonds differed by 28% of their mean. Bonds are judged by distance."], "members": [{"member": "a point 0.1 Å from the highest Si atom", "note": "One k-point couples the damage to its periodic images, so each method's value includes +0.45 eV, by which a shifted 2×2 mesh changes r²SCAN's on the same structures. Its own record lists a doubt.", "r²SCAN": 6.28, "r²SCAN+rVV10": 6.25, "PBEsol": 5.55, "RPBE": 6.14}, {"member": "a point 0.1 Å from the highest atom, which is F", "note": "The impact reaches the slab's back, so the slab wasn't relaxed. Its own record lists a doubt."}, {"member": "a point 0.1 Å from the middle of the widest gap between the top atoms", "note": "One k-point couples the damage to its periodic images, so each method's value includes +0.33 eV, by which a shifted 2×2 mesh changes r²SCAN's on the same structures. Its own record lists a doubt.", "r²SCAN": 10.76, "r²SCAN+rVV10": 10.91, "PBEsol": 9.73, "RPBE": 9.68}, {"member": "point 1 of an evenly scattered sequence", "note": "The impact reaches the slab's back, so the slab wasn't relaxed. Its own record lists a doubt."}], "agreement": {"margin": 0.3, "all methods": {"on_each_member's_sign": {"agree": 2, "disagree": 0}, "on_each_pair's_order": {"agree": 1, "disagree": 0}}, "r²SCAN+rVV10 against r²SCAN": {"on_each_member's_sign": {"agree": 2, "disagree": 0}, "on_each_pair's_order": {"agree": 1, "disagree": 0}, "mean_difference": 0.06, "mean_absolute_difference_as_percent_of_the_mean_size": 1.1, "mean_absolute_difference_in_changes_between_members_as_percent_of_their_mean_size": 4.0}, "PBEsol against r²SCAN": {"on_each_member's_sign": {"agree": 2, "disagree": 0}, "on_each_pair's_order": {"agree": 1, "disagree": 0}, "mean_difference": -0.88, "mean_absolute_difference_as_percent_of_the_mean_size": 10.3, "mean_absolute_difference_in_changes_between_members_as_percent_of_their_mean_size": 6.7}, "RPBE against r²SCAN": {"on_each_member's_sign": {"agree": 2, "disagree": 0}, "on_each_pair's_order": {"agree": 1, "disagree": 0}, "mean_difference": -0.61, "mean_absolute_difference_as_percent_of_the_mean_size": 7.2, "mean_absolute_difference_in_changes_between_members_as_percent_of_their_mean_size": 21.0}}}]}